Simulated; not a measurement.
{"film": "amorphous In–Ga–Zn oxide (In:Ga:Zn = 1:4:1)", "defect": "one F in place of an O", "series": "F atoms in place of O in amorphous In–Ga–Zn oxide (In:Ga:Zn = 1:4:1), from site to site", "method": "Plane-wave PAW DFT in our DFT code, at the one k-point (¼, ¼, ¼) and at the film's own fixed lattice. r²SCAN found the structures, with the middle of a smooth cutoff at 330 eV in the searches and then at 540 eV. HSE06, DD-PBE0 and HISS are single points at those structures, at 510 eV. DD-PBE0 has 1/ε∞ = 0.294 of exact exchange, by the film's calculated ε∞, and HISS is a double range-separated hybrid. An even number of electrons was relaxed without spin, and then tested for a lower magnetic state in r²SCAN, but not in the hybrids. \"HSE06, relaxed\" is no single point, but has each structure converged again in HSE06. At each charge DFT relaxed starting structures about the site. Where a first round of those gave a form of the wanted sort, with an even number of electrons, a learned potential proposed more. The lowest form of that sort was taken, which needn't be the lowest in the cell. Where hops were searched, it then settled, step by step, into any lower minimum that it reaches with its charge kept, either over less than 0.2 eV or, if that minimum is no hop away, by a way no higher than its lowest hop. The film wasn't annealed about it. At +1 it's the ion F⁻ at the chosen O's site, or within 2.5 Å of it. At −1, r²SCAN searched for a form that traps two further electrons on metals, of which one lies within 4.2 Å of that site or of the ion. Where there is none, or the level (+1/−1) lies over the conduction edge, it's a shallow donor as far as this search shows, and any such trap is at most metastable. Its starts had the ion at or beside its site, so that form and level are for an ion that has had no time to diffuse away. Parting into a neutral vacancy and a distant ion is often lower, and is estimated apart, where both were calculated. That adds the vacancy's formation energy to that of the added ion that is its cell's lowest in r²SCAN, with no interaction or barrier. Charge 0 wasn't searched, since all three traps of one electron that we tested gave it to the band in a larger cell. A hop moves the defect by over 1.5 Å, or changes which anions are bonded to each other. It keeps its charge all the way, and in r²SCAN has a barrier back of at least 0.15 eV. Ways on which the charge leaves for a band weren't aimed at, and don't count. A move of under 2.5 Å counts only if the ion both loses a metal and gains one. Changing places with an O was hardly searched. A hop may only cross the void that it's in, and leaving that can take several times as much, so the lowest doesn't show how mobile it is. Its hops were aimed at places between the film's atoms. Most leave its own site vacant, though an O may move in. Those by way of a second vacancy, which may be far lower, weren't searched. A hop's barrier is r²SCAN's highest saddle over the start, with no zero-point energy or correction for images. Where it has several, those within 0.1 eV of that one were tested too, and some lower ones, as where its prefactor is large. Its rate adds the waiting time over any of them that lengthens the wait by a quarter or more in some method. An untested one may still be the slowest. A rate is along that one way, and counts no time in any minimum but the start. A hop's end may fall further. A single hop may be undone, so these aren't the activation energies of diffusion. Climbing-image nudged elastic bands (NEBs) ran towards the likeliest neighbouring minima. A saddle was sought at each hump, and any that converged was relaxed down both sides, until saddles, or NEBs with no hump, joined the two ends, or a few rounds had run. The lowest hops found are given, with each sort of end in turn. Rates are from harmonic transition-state theory with quantum modes and no thermal expansion, times Skodje and Truhlar's tunnelling factor for a parabolic barrier. A prefactor is one saddle's rate divided by exp(−barrier/kT), so it includes the zero-point energy, which the barrier leaves out. Every method's rate has r²SCAN's prefactor, in which any other mode within 15 cm⁻¹ of zero counts as 15. The modes are the whole cell's, at the lower cutoff. Structures and charges are r²SCAN's. A way that was still unjoined after a few rounds of NEBs was dropped, unless those put it under every joined hop, in which case more were run. In, Ga and Zn count as bonded to O, F or N within 2.65, 2.35 and 2.5 Å, and to Cl within 0.35 more. Two anions are bonded within 2.1 Å, or 2.3 with Cl. A metal's count of O leaves out an added O₂. Its bond to O is broken or made if it passes that length by 0.15 Å on both sides.", "film's_making": "The film is modelled by 8 cubic, periodic and stoichiometric cells of 174 atoms, with no surface and no hydrogen of their own. A learned potential cooled each from a melt, at 10 K/ps from 1,900 to 700 K, at no pressure. r²SCAN relaxed the cells to zero pressure, though a cube keeps a shear stress of about 1 GPa, and aged them: it put a vacancy (neutral, and +2) or a proton at each O, or a hydride beside each metal atom, relaxed, undid that and relaxed again, and kept any form that was over 0.04 eV lower with no O–O or metal–metal bond. A wider search can still find lower ones. A sputtered or ALD film isn't made so, and its structure may differ.", "known_errors": "At 14 sites of seven such defects in two compositions, r²SCAN's search was repeated with about twice the starts and paths. Two, of F and Cl in an O's place, found lower starts and hadn't ended. Of the others' 14 lowest barriers, eight stayed within 0.05 eV, and six fell, by 3 to 23%, so a lower hop is often missed. Converged again in cells four times as large, in r²SCAN at the lower cutoff, 13 barriers moved by 0.06 eV (root mean square; 4% of their mean), and one of them by about 20%. Another, which moves 26 atoms, didn't converge there. At the same structures, 94 r²SCAN barriers, none of them O₂'s, differed in VASP by 0.05 eV (root mean square; 4% of their mean), and the oxide ion's by 9%. Against the RPA at the same structures, 131 barriers of F, Cl, N₂ and the oxide ion differed by 8% in r²SCAN, 4% in HSE06, 5% in DD-PBE0 and 14% in HISS (root mean squares, over their mean of 1.3 eV). These defects' prefactors weren't tested, and nor was the harmonic approximation.", "lab_check": "We know of no measured barrier or rate that is surely this defect's, so these values are unchecked.", "cell": {"atoms": "In12 Ga48 Zn12 O102", "side_Å": 12.86, "film's_density_g/cm³": 5.53}, "site": "cell 5, site 133 (Ga3Zn), an O that was chosen at random, apart from its cell's others", "charges": [{"charge": "+1", "start": {"it_is": "a fluoride ion", "its_anions": [{"atom": "F", "its_metals_(and_how_many_O_each_has)": "Ga at 1.89 Å (3 O), Ga at 1.98 Å (4 O)", "Bader_charge_e": -0.8}]}, "search": "18 relaxations at neighbouring places, 14 NEBs and 19 saddles, some of which may be the same", "hops": [{"hop": "F moves to another place", "its_move_Å": 4.28, "its_metals": {"kept": "none", "lost": "Ga2", "gained": "Ga2Zn"}, "from_its_site_at_the_start_and_the_end_Å": [0.2, 4.5], "an_O_ends_within_1_Å_of_where_it_was": false, "saddles_on_the_way": 1, "film's_change": {"furthest_move": "F by 4.28 Å", "move_over_0.5_Å": "1 F, 2 O and 1 Ga", "bonds_broken": "2 Ga–O", "bonds_made": "1 Ga–O"}, "saddle": {"its_unstable_mode_moves_most": "F", "its_anions": [{"atom": "F", "its_metals_(and_how_many_O_each_has)": "Zn at 1.98 Å (4 O)", "Bader_charge_e": -0.8}], "atoms_within_3.5_Å_of_the_moving_F_xyz": "F 0.00 0.00 0.00; Zn 0.84 1.43 -1.09; Ga -0.09 -0.79 -2.32; O 1.79 -0.34 -1.68; O -0.50 0.93 -2.44; O -2.45 -0.02 1.14; Ga 2.80 -0.43 -0.03; O 1.98 -2.03 0.64; Ga 0.51 -2.91 -0.12; O -0.93 -2.67 1.01; O -0.13 1.31 2.74; O -0.09 -2.51 -1.80; Ga -2.52 -1.78 0.68; O 1.17 3.00 0.01; Ga -2.78 1.66 0.27; O -1.46 2.94 0.69; Ga 0.10 2.91 1.70; O 2.78 0.26 1.94", "imaginary_wavenumber_cm⁻¹": 137}, "end": {"it_is": "a fluoride ion", "its_anions": [{"atom": "F", "its_metals_(and_how_many_O_each_has)": "Zn at 2.04 Å (4 O), Ga at 2.09 Å (5 O), Ga at 2.19 Å (4 O)", "Bader_charge_e": -0.8}]}, "end_over_the_start_eV": {"r²SCAN": 1.46, "HSE06": 1.47, "DD-PBE0": 1.49, "HISS": 1.59, "HSE06, relaxed": 1.45}, "barrier_eV": {"r²SCAN": 2.13, "HSE06": 2.13, "DD-PBE0": 2.16, "HISS": 2.26, "HSE06, relaxed": 2.12}, "barrier's_range_across_methods": {"eV": 0.14, "percent_of_their_mean": 7}, "zero-point_change_eV": -0.03, "rates": {"100 °C": {"prefactor_THz": 80.0, "log10_of_the_rate_per_second": {"r²SCAN": -14.9, "HSE06": -14.8, "DD-PBE0": -15.3, "HISS": -16.6, "HSE06, relaxed": -14.7}, "range_in_decades": 2.0}, "250 °C": {"prefactor_THz": 79.0, "log10_of_the_rate_per_second": {"r²SCAN": -6.7, "HSE06": -6.6, "DD-PBE0": -6.9, "HISS": -7.9, "HSE06, relaxed": -6.5}, "range_in_decades": 1.4}, "400 °C": {"prefactor_THz": 78.0, "log10_of_the_rate_per_second": {"r²SCAN": -2.1, "HSE06": -2.0, "DD-PBE0": -2.3, "HISS": -3.0, "HSE06, relaxed": -2.0}, "range_in_decades": 1.1}}}], "barriers_of_the_other_hops_that_were_found,_in_r²SCAN_at_the_lower_cutoff_eV": [2.22, 2.5, 2.62], "notes": ["r²SCAN's search also met a minimum 0.27 eV under the start, with the defect 3.1 Å away and 3 of the atoms moved by over 0.5 Å."]}], "note_on_the_runs": "A run of rough relaxations has up to four, with the time of all and the steps of the longest.", "run_times": ["rough r²SCAN relaxations of a search, in our DFT code, 5 runs (174 atoms): 476 to 1,934 s each on 4 vCPUs (AMD EPYC, Intel Xeon).", "rough r²SCAN bands, with their saddles and descents, in our DFT code, 14 runs (174 atoms): 558 to 4,582 s each on 4 vCPUs (AMD EPYC, Intel Xeon).", "r²SCAN saddle search and single point, in our DFT code (174 atoms): 313 s on 8 vCPUs (Intel Xeon).", "single points in HSE06, DD-PBE0, HISS, with the search for lower states, in our DFT code, 2 runs (174 atoms): 42 to 46 s each on one H100.", "HSE06 saddle search and single point, in our DFT code (174 atoms): 32 s on one H100.", "r²SCAN relaxation and single point, in our DFT code (174 atoms): 332 s on 8 vCPUs (Intel Xeon).", "HSE06 relaxation and single point, in our DFT code (174 atoms): 22 s on one H100.", "the whole cell's rough r²SCAN force constants, by finite differences, in our DFT code, 2 runs (174 atoms): 247 to 254 s each on one H100."]}